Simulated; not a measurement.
{"material": "amorphous Si₆₀Y₄₀ oxynitride with 36% N", "family": "silicate, aluminate and oxynitride glasses", "design": {"Al": 0, "Mg": 0, "Sr": 0, "La": 0, "Y": 40, "Sc": 0, "Ta": 0, "Ti": 0, "nitrogen": 36}, "nominal_atomic_percent": {"Si": 23.76, "Y": 15.84, "O": 38.66, "N": 21.75}, "method": "One small cell of this glass, which a learned potential quenched from the melt. r²SCAN in the DFT code relaxed the atoms without spin, in a cell whose volume the potential had set, and HSE06 was run on the result. A gap lies between a cell's highest filled and lowest empty levels at Γ, so tail and defect states count. The formation energy is from the elements' crystals and O₂ and N₂ molecules, with no correction. The quench is many orders of magnitude faster than any real melt's, and the glass has no hydrogen or pores, so a deposited film may be denser or lighter. This composition may crystallise, unmix or lose nitrogen when it is really melted.", "check_against_measurements": "None of these values has been checked against measurements.", "atoms_in_the_cell": {"N": 17, "O": 30, "Si": 18, "Y": 13}, "shows_crystalline_order": false, "formation_energy_ev_per_atom": -2.572, "r2scan_gap_ev": 3.37, "hse06_gap_ev": 4.306, "relaxation": {"converged": true, "steps": 15, "energy_change_ev": -0.203, "largest_force_left_ev_per_angstrom": 0.016}, "structure_from_the_learned_potential": {"cubic_cell_side_angstrom": 10.043, "positions_angstrom": {"N": [[0.542, 3.73, 7.83], [2.54, 8.519, 1.173], [1.699, 2.428, 5.431], [2.073, 3.619, 2.916], [5.589, 5.159, 4.837], [8.556, 8.016, 8.608], [9.699, 8.592, 6.135], [0.184, 4.212, 1.391], [1.025, 8.809, 8.74], [5.016, 2.095, 0.012], [7.548, 9.267, 1.808], [5.285, 0.479, 2.692], [5.671, 4.244, 2.175], [3.138, 2.762, 7.953], [0.686, 6.395, 7.375], [7.644, 6.584, 0.905], [4.306, 2.662, 4.301]], "O": [[9.597, 4.437, 3.899], [1.114, 8.435, 3.738], [7.91, 0.546, 7.134], [9.141, 0.77, 9.474], [8.547, 5.284, 6.251], [9.851, 1.852, 3.009], [0.89, 1.085, 7.49], [7.559, 2.919, 0.92], [3.365, 7.223, 8.879], [4.46, 0.153, 5.326], [5.344, 7.69, 2.501], [6.922, 2.845, 4.141], [5.853, 2.923, 7.422], [1.578, 6.295, 2.596], [8.31, 6.999, 3.391], [2.781, 4.955, 5.083], [6.759, 8.622, 6.054], [4.289, 5.429, 7.169], [9.939, 8.013, 1.512], [2.657, 0.704, 3.292], [1.364, 1.389, 0.068], [3.314, 9.779, 8.993], [4.188, 7.336, 5.451], [5.408, 8.959, 0.294], [8.502, 5.187, 8.779], [2.821, 5.143, 0.554], [8.289, 0.274, 4.649], [6.268, 6.851, 8.621], [5.324, 0.631, 7.838], [5.778, 4.606, 9.624]], "Si": [[9.628, 5.104, 7.464], [2.499, 8.465, 9.528], [1.381, 7.916, 2.213], [8.377, 7.789, 1.872], [2.715, 3.37, 4.489], [0.372, 3.375, 2.953], [10.001, 7.936, 7.722], [5.568, 3.755, 3.803], [5.825, 9.134, 1.861], [4.144, 5.71, 5.582], [8.234, 9.409, 6.05], [7.797, 6.713, 9.271], [4.678, 2.136, 8.365], [1.657, 2.516, 7.134], [4.143, 0.907, 3.905], [0.65, 0.419, 8.987], [5.898, 3.392, 0.675], [1.775, 4.879, 1.755]], "Y": [[9.562, 2.928, 9.769], [6.283, 1.418, 5.911], [3.326, 0.791, 0.98], [4.965, 6.506, 0.517], [0.113, 6.553, 4.835], [6.448, 4.954, 7.389], [8.021, 4.847, 2.308], [2.524, 5.088, 8.388], [7.226, 9.832, 9.144], [4.439, 8.765, 7.21], [6.221, 7.331, 4.395], [7.705, 1.266, 2.739], [0.764, 0.422, 4.622]]}}, "structure_relaxed_by_dft": {"cubic_cell_side_angstrom": 10.043, "positions_angstrom": {"N": [[0.568, 3.744, 7.839], [2.45, 8.609, 1.229], [1.697, 2.429, 5.427], [2.062, 3.619, 2.963], [5.561, 5.246, 4.758], [8.548, 8.009, 8.647], [9.705, 8.611, 6.171], [0.141, 4.211, 1.488], [0.994, 8.866, 8.801], [5.042, 2.07, 9.963], [7.529, 9.274, 1.706], [5.263, 0.574, 2.365], [5.583, 4.264, 2.098], [3.158, 2.77, 7.892], [0.703, 6.417, 7.437], [7.581, 6.547, 0.934], [4.345, 2.632, 4.279]], "O": [[9.603, 4.479, 3.976], [1.041, 8.437, 3.758], [7.938, 0.563, 7.091], [9.155, 0.869, 9.45], [8.573, 5.299, 6.283], [9.837, 1.862, 3.151], [0.91, 1.07, 7.439], [7.538, 2.903, 0.973], [3.311, 7.194, 9.009], [4.894, 10.03, 4.93], [5.276, 7.785, 2.37], [6.93, 2.917, 4.022], [5.88, 2.92, 7.387], [1.603, 6.3, 2.621], [8.183, 7.067, 3.43], [2.83, 4.909, 5.148], [6.82, 8.439, 6.276], [4.349, 5.431, 7.198], [9.888, 7.904, 1.536], [2.714, 0.667, 3.339], [1.358, 1.503, 10.034], [3.344, 9.742, 9.063], [4.124, 7.364, 5.616], [5.532, 8.852, 0.058], [8.519, 5.193, 8.791], [2.781, 5.066, 0.577], [8.029, 0.102, 4.626], [6.257, 6.802, 8.616], [5.249, 0.598, 7.694], [5.855, 4.562, 9.586]], "Si": [[9.658, 5.122, 7.482], [2.454, 8.486, 9.602], [1.329, 7.912, 2.24], [8.313, 7.78, 1.884], [2.754, 3.343, 4.507], [0.361, 3.39, 3.057], [10.015, 7.954, 7.772], [5.533, 3.804, 3.75], [5.807, 9.163, 1.641], [4.163, 5.726, 5.615], [8.195, 9.342, 6.084], [7.783, 6.7, 9.303], [4.681, 2.107, 8.286], [1.664, 2.52, 7.126], [4.266, 0.891, 3.73], [0.648, 0.486, 8.962], [5.902, 3.349, 0.636], [1.749, 4.87, 1.798]], "Y": [[9.543, 3.03, 9.799], [6.306, 1.436, 5.856], [3.268, 0.882, 0.936], [5.022, 6.336, 0.607], [0.037, 6.616, 4.855], [6.499, 4.943, 7.32], [7.968, 4.869, 2.439], [2.551, 5.058, 8.4], [7.311, 9.91, 9.107], [4.714, 8.461, 7.698], [5.945, 7.724, 4.414], [7.722, 1.226, 2.712], [0.85, 0.424, 4.696]]}}, "run_times": ["a learned potential's quench at 7 K/ps in LAMMPS, 4 melts to a run, 4 runs (399 atoms): 2,966 to 3,333 s each on 4 vCPUs (AMD EPYC, Intel Xeon).", "a learned potential's quench of 6 small cells in LAMMPS (78 atoms): 165 s on 4 vCPUs (AMD EPYC).", "r²SCAN relaxation, 6 runs (78 to 81 atoms): 28 to 60 s each on 16 vCPUs (AMD EPYC, Intel Xeon).", "r²SCAN single point, 6 runs (78 to 81 atoms): 7 to 26 s each on 16 vCPUs (AMD EPYC, Intel Xeon).", "HSE06 single point, 6 runs (78 to 81 atoms): 14 to 28 s each on 16 vCPUs (AMD EPYC, Intel Xeon)."]}